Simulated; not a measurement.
{"property": "nucleation of a metal on a surface: a small cluster, flat against heaped", "metal": "Ni", "atoms": 4, "substrate": "monolayer WSe₂", "series": ["Ni clusters on monolayer WSe₂, by the number of atoms", "Clusters of 4 atoms on monolayer WSe₂, by the metal", "Clusters of 4 Ni atoms, by the substrate"], "slab": "It's one free-standing layer. Its cell has 48 atoms.", "method": "Plane-wave PAW DFT, with a dipole correction, a 2×2 k-mesh and 0.03 eV of Gaussian smearing, from which the energies are extrapolated to none. r²SCAN+rVV10 (cutoff 510 eV) chose the structures. PBEsol (420 eV) and rev-vdW-DF2 (420 eV) relaxed those again wherever they give a value, with no wider search. Each of these has its own lattice constant. HSE06+D3(BJ) (420 eV) gives single points on r²SCAN+rVV10's structures. In the DFT code each final energy had a search for lower electronic states with collinear spins, which doesn't try every magnetic order. There is no spin–orbit, zero-point or thermal term, and no vibrations were calculated. The free atom is in each method's lowest state, which needn't be the real atom's.", "search": "The learned potentials PET-MAD-S v1.6.0 and PET-OMat-S v1.0.0 (with D3) and a third one relaxed 450 random, grown and altered starts, and any that split or came within 4.3 Å of its periodic image was dropped. r²SCAN+rVV10 at 450 eV on a 1×1 k-mesh shifted off Γ began to relax 20 of their low structures, and went on with 9, of which 5 had the full settings. A potential also chose some of the relaxations' steps, but every structure here ends on DFT's own forces (at most 0.06 eV/Å, or 0.08 in the other relaxed methods).", "definitions": "A cluster is heaped if an atom sits on top of others, or stands over 1.2 Å above one and clearly further from the slab, so an upright one counts. Any other is called flat, and can be tilted, puckered or even three-dimensional. Either may be a saddle. One under which a bond of the slab has parted counts apart, as reacted. Reactions, alloying and defects weren't searched for. But for their difference, the energies are of the lower of flat and heaped, and a positive binding is a gain.", "known_errors": "This method missed our own marks against measurements. In r²SCAN+rVV10, dimers' binding on metals had a median error of 47% (0.09 eV; always guessing the measured median gives 34%), too strong in 6 of 14, with the right sign in 10 of 11 changes over 0.1 eV. Lone atoms' binding, nearly all on metals, had a median error of 26% (0.53 eV; always guessing the measured median gives 15%), too strong in 21 of 26, with the right sign in 48 of 62 changes over 0.1 eV. Whether the flat cluster of six is the lower gave the observed wetting in 50 of 59 pairs, and wrongly said 'wets' in 9 and 'does not wet' in 0, while guessing that metals alone are wetted gets 50. No nitride, silica or passivated face was among these. A search of twice the effort from another seed, on 25 random pairs of this sort, ended over 0.1 eV lower for 8 of 129 structures and as much higher for 1 (by at most 1.2 eV, or 11% of that one's binding against free atoms). It found 6 forms that the first hadn't, and missed 3. With a denser mesh (and a metal one layer thicker) or a wider sheet, the binding per atom of 12 clusters of four against free atoms moved by at most 0.09 eV (2%). Heaped less flat moved by at most 0.11 eV (10% of its mean size), but for one case whose new search missed the lowest heap, by 2.0 eV.", "doubts": ["Some of these results are doubtful; see the notes after them."], "note": "Its flat form's atoms differ in height by 1.3 Å, so that form isn't a level layer.", "energies_eV": {"heaped less flat, for the whole cluster (positive if flat is lower)": {"r²SCAN+rVV10": -0.65, "PBEsol": -1.19, "rev-vdW-DF2": -0.79, "HSE06+D3(BJ)": -0.31}, "binding per atom, against lone adatoms": {"r²SCAN+rVV10": 0.16, "PBEsol": 0.11, "rev-vdW-DF2": 0.16, "HSE06+D3(BJ)": 0.17}, "binding of the last atom, against a lone adatom": {"r²SCAN+rVV10": 0.21, "PBEsol": 0.16, "rev-vdW-DF2": 0.28}, "energy per atom over the bulk metal": {"r²SCAN+rVV10": 2.1, "PBEsol": 1.96, "rev-vdW-DF2": 1.93}, "binding per atom, against free atoms": {"r²SCAN+rVV10": 2.75, "PBEsol": 3.5, "rev-vdW-DF2": 2.95, "HSE06+D3(BJ)": 2.09}, "binding against two clusters, of 2 and 2 atoms": {"r²SCAN+rVV10": 0.48, "PBEsol": 0.58, "rev-vdW-DF2": 0.63, "HSE06+D3(BJ)": 1.12}}, "agreement_on_the_sign": {"heaped less flat, for the whole cluster (positive if flat is lower)": "all 4 methods agree", "binding per atom, against lone adatoms": "all 4 methods agree"}, "reacted_over_the_lowest_intact_in_r²SCAN+rVV10_eV": -2.06, "structures_in_r²SCAN+rVV10": {"surface_cell_ang": [[13.2, 0.0], [6.6, 11.43]], "flat": {"shape": "three-dimensional", "raised_atoms": 0, "distances_between_neighbours_ang": [2.21, 2.21, 2.34, 2.34, 2.4], "each_atom's_nearest_in_the_slab_ang": ["Se 2.21, Se 2.26, Se 2.26", "Se 2.41", "Se 2.41", "Se 2.28"], "heights_over_the_clean_slab's_highest_atom_but_H_ang": [1.03, 2.34, 2.35, 2.18], "largest_move_of_a_slab_atom_but_H_ang": 0.14, "bader_charge_e": 0.41, "atoms'_Hirshfeld_moments_muB": [0.0, 0.7, 0.7, 0.8], "moment_of_the_cell_muB": 2.0, "highest_filled_and_lowest_empty_level_on_the_mesh_from_the_vacuum_eV": [-4.23, -3.76], "binding_within_the_cluster_lifted_off_and_frozen_eV": 7.29, "binding_of_that_frozen_cluster_to_the_slab_eV": 3.06, "distance_to_its_periodic_image_ang": 10.5, "atoms_from_its_middle_ang": ["Ni -1.38 0.80 -0.95", "Ni -0.67 -1.00 0.37", "Ni 0.53 1.08 0.37", "Ni 1.52 -0.88 0.21"], "nearest_slab_atoms_ang": ["Se -3.11 1.80 -1.91", "Se 0.38 1.82 -1.92", "Se -1.38 -1.24 -1.92", "Se 1.99 -1.14 -2.01", "W -1.36 0.79 -3.59"]}, "heaped": {"shape": "three-dimensional", "raised_atoms": 1, "distances_between_neighbours_ang": [2.33, 2.33, 2.33, 3.09, 3.09, 3.09], "each_atom's_nearest_in_the_slab_ang": ["Se 2.22, Se 2.22, Se 2.33", "Se 2.22, Se 2.22, Se 2.33", "Se 2.22, Se 2.22, Se 2.33", "Se 3.31"], "heights_over_the_clean_slab's_highest_atom_but_H_ang": [1.11, 1.11, 1.11, 2.61], "largest_move_of_a_slab_atom_but_H_ang": 0.15, "bader_charge_e": 0.5, "atoms'_Hirshfeld_moments_muB": [-0.2, -0.2, -0.2, 0.8], "moment_of_the_cell_muB": 0.0, "highest_filled_and_lowest_empty_level_on_the_mesh_from_the_vacuum_eV": [-4.24, -3.96], "binding_within_the_cluster_lifted_off_and_frozen_eV": 6.0, "binding_of_that_frozen_cluster_to_the_slab_eV": 4.99, "distance_to_its_periodic_image_ang": 10.1, "atoms_from_its_middle_ang": ["Ni 1.54 0.89 -0.38", "Ni -1.54 0.89 -0.38", "Ni 0.00 -1.78 -0.38", "Ni 0.00 0.00 1.13"], "nearest_slab_atoms_ang": ["Se 0.00 2.05 -1.47", "Se 1.78 -1.02 -1.47", "Se -1.77 -1.02 -1.47", "Se 0.00 -3.87 -1.40", "Se -3.36 1.94 -1.40", "Se 3.36 1.94 -1.40", "W 0.00 -1.93 -3.12", "W -1.67 0.96 -3.12", "W 1.67 0.96 -3.12"]}, "reacted": {"shape": "three-dimensional", "distances_between_neighbours_ang": [2.29, 2.29, 2.29, 2.48, 2.48, 2.48], "each_atom's_nearest_in_the_slab_ang": ["W 2.35, W 2.35, W 2.35, Se 2.42", "Se 2.29, Se 2.41, Se 2.41", "Se 2.29, Se 2.41, Se 2.41", "Se 2.29, Se 2.41, Se 2.41"], "heights_over_the_clean_slab's_highest_atom_but_H_ang": [-0.83, 0.96, 0.96, 0.96], "slab_bonds_parted": {"Se–W": 3}, "largest_move_of_a_slab_atom_but_H_ang": 2.76, "bader_charge_e": 0.63, "atoms'_Hirshfeld_moments_muB": [-0.6, 0.5, 0.5, 0.5], "moment_of_the_cell_muB": 0.0, "highest_filled_and_lowest_empty_level_on_the_mesh_from_the_vacuum_eV": [-5.08, -4.53], "distance_to_its_periodic_image_ang": 10.7, "atoms_from_its_middle_ang": ["Ni 0.00 0.00 -1.34", "Ni 1.24 -0.71 0.45", "Ni -1.24 -0.71 0.45", "Ni 0.00 1.43 0.45"], "nearest_slab_atoms_ang": ["Se 0.00 0.00 2.24", "W -1.85 -1.07 -2.31", "W 1.85 -1.07 -2.31", "W 0.00 2.14 -2.31", "Se 1.67 2.86 -0.54", "Se 3.32 0.02 -0.54", "Se -1.67 2.86 -0.54", "Se 1.64 -2.88 -0.54", "Se -3.32 0.02 -0.54", "Se -1.64 -2.88 -0.54", "Se 0.00 0.00 -3.76"]}}, "states_in_HSE06+D3(BJ)": {"flat": {"moment_of_the_cell_muB": 2.0, "highest_filled_and_lowest_empty_level_on_the_mesh_from_the_vacuum_eV": [-4.36, -3.37]}, "heaped": {"moment_of_the_cell_muB": 2.0, "highest_filled_and_lowest_empty_level_on_the_mesh_from_the_vacuum_eV": [-4.42, -3.43]}, "clean slab": {"band_edges_from_the_vacuum_on_a_3x3_mesh_through_Gamma_eV": [-5.48, -3.44]}, "D3's_part_of_heaped_less_flat_which_can_jump_with_coordination_eV": -0.12}, "lone_adatom": {"binding_against_the_free_atom_eV": {"r²SCAN+rVV10": 2.59, "PBEsol": 3.39, "rev-vdW-DF2": 2.79, "HSE06+D3(BJ)": 1.92}, "in_r²SCAN+rVV10": {"each_atom's_nearest_in_the_slab_ang": ["Se 2.21, Se 2.21, Se 2.21"], "heights_over_the_clean_slab's_highest_atom_but_H_ang": [0.94], "largest_move_of_a_slab_atom_but_H_ang": 0.13, "bader_charge_e": 0.22, "atoms'_Hirshfeld_moments_muB": [0.0], "moment_of_the_cell_muB": 0.0, "highest_filled_and_lowest_empty_level_on_the_mesh_from_the_vacuum_eV": [-5.07, -3.35]}}, "free_atom's_unpaired_electrons": {"r²SCAN+rVV10": 2.0, "PBEsol": 2.0, "rev-vdW-DF2": 2.0, "HSE06+D3(BJ)": 2.0}, "bulk_metal_cohesive_energy_eV": {"r²SCAN+rVV10": 4.85, "PBEsol": 5.46, "rev-vdW-DF2": 4.88}, "clean_slab_in_r²SCAN+rVV10": {"band_edges_from_the_vacuum_on_a_3x3_mesh_through_Gamma_eV": [-5.35, -3.64]}, "other_runs": "Those of the lone adatom, the clean slab and the other references are in this pair's record of two atoms, and each smaller cluster's in its own.", "notes_on_the_results": {"doubts": ["With 3 and 4 Ni a reacted structure lies lower in r²SCAN+rVV10, so the intact ones that the energies use are only metastable.", "The program questioned the state or energy of the free atom in rev-vdW-DF2 (unfinished_search)."]}, "run_times": ["relaxations with a learned potential, and not DFT, 5 runs (52 atoms): 1 to 10 s each on one shared H100.", "search for a cluster's structures on the learned potential PET-MAD-S v1.6.0 (52 atoms): 275 s on 8 vCPUs (AMD EPYC).", "search for a cluster's structures on the learned potential PET-OMat-S v1.0.0 (52 atoms): 243 s on 8 vCPUs (AMD EPYC).", "r²SCAN+rVV10 points of a first look at a cluster, in the DFT code, 11 runs (52 atoms): 128 to 469 s each on 8 vCPUs (AMD EPYC).", "r²SCAN+rVV10 points of a first look at a cluster (first steps chosen on PET-MAD-S v1.6.0, corrected to them), in the DFT code, 6 runs (52 atoms): 115 to 393 s each on 8 vCPUs (AMD EPYC).", "r²SCAN+rVV10 points of a first look at a cluster (first steps chosen on PET-OMat-S v1.0.0, corrected to them), in the DFT code, 3 runs (52 atoms): 109 to 317 s each on 8 vCPUs (AMD EPYC).", "r²SCAN+rVV10 points that relax a cluster, in the DFT code, 4 runs (52 atoms): 113 to 194 s each on 8 vCPUs (AMD EPYC).", "r²SCAN+rVV10 points that relax a cluster (first steps chosen on PET-MAD-S v1.6.0, corrected to them), in the DFT code, 3 runs (52 atoms): 43 to 122 s each on 8 vCPUs (AMD EPYC).", "r²SCAN+rVV10 points that relax a cluster (first steps chosen on PET-OMat-S v1.0.0, corrected to them), in the DFT code, 2 runs (52 atoms): 319 to 429 s each on 8 vCPUs (AMD EPYC).", "r²SCAN+rVV10 points that relax a cluster, with the search for lower states, in the DFT code (52 atoms): 1,316 s on 16 vCPUs (AMD EPYC).", "r²SCAN+rVV10 points that relax a cluster, with the search for lower states (first steps chosen on PET-MAD-S v1.6.0, corrected to them), in the DFT code, 3 runs (52 atoms): 684 to 1,131 s each on 16 vCPUs (AMD EPYC).", "r²SCAN+rVV10 points that relax a cluster, with the search for lower states (first steps chosen on PET-OMat-S v1.0.0, corrected to them), in the DFT code (52 atoms): 1,336 s on 16 vCPUs (AMD EPYC).", "PBEsol points that relax a cluster, with the search for lower states, in the DFT code (52 atoms): 349 s on 16 vCPUs (AMD EPYC).", "rev-vdW-DF2 points that relax a cluster, with the search for lower states, in the DFT code (52 atoms): 477 s on 16 vCPUs (Intel Xeon).", "HSE06+D3(BJ) single point of a cluster on its slab, with the search for lower states, in the DFT code (52 atoms): 105 s on one H200.", "r²SCAN+rVV10 single points of a cluster lifted off its slab, with the search for lower states, in the DFT code, 2 runs (4 atoms): 362 to 380 s each on 8 vCPUs (AMD EPYC).", "PBEsol points that relax a cluster, with the search for lower states (first steps chosen on PET-MAD-S v1.6.0, corrected to them), in the DFT code (52 atoms): 228 s on 16 vCPUs (AMD EPYC).", "rev-vdW-DF2 points that relax a cluster, with the search for lower states (first steps chosen on PET-MAD-S v1.6.0, corrected to them), in the DFT code (52 atoms): 237 s on 16 vCPUs (AMD EPYC).", "HSE06+D3(BJ) single point of a cluster on its slab, with the search for lower states, in the DFT code (52 atoms): 155 s on one H100."]}